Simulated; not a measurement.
{"property": "segregation of a dopant, solute or vacancy to a planar fault", "host": "GaSb", "host_structure": "zinc-blende", "fault": "coherent twin boundary on (1 1 1)", "guest": "Ti on a site of Ga, at a charge of +1", "series": ["Guests on sites of Ga at the coherent twin boundary on (1 1 1) in zinc-blende GaSb"], "definition": "A segregation energy is that of the cell with the guest at a site, less that with it at the reference, 8.4 Å from the fault's middle. A negative one means that the fault binds the guest. The twin is a rotated one, which keeps the crystal's polarity. The cell has a uniform background of opposite charge, and no free carriers. The record is for this charge alone, which needn't be the stable one. The fault is polar: in r²SCAN an electron's potential energy steps by −0.009 eV across it, as the height rises towards the cation face. So a positive guest lies 0.009 eV higher anywhere above the fault, until free carriers screen the step. Its energies are shifted to count from the crystal on the other side, with the repeated cell's own field taken out. Every method takes r²SCAN's step, so they agree more than they otherwise would.", "method": "r²SCAN, with plane waves and PAW, in a fixed periodic cell of 240 sites, in which the faults lie 18 Å apart and the guest 15.0 Å from its images. The learned potential PET-MAD, which knows no charge, relaxed 20 starts, with the guest or its neighbours pushed off each site. r²SCAN relaxed every atom, from each ideal site, shaken and without symmetry. The plane waves faded out smoothly about a cutoff of 360 eV, with Gaussian smearing of 0.01 eV, and energies are taken to zero width. The k-mesh was 2×2×1, shifted off Γ. The DFT code's search for lower electronic states ran on each final structure, and included magnetic ones. HSE06 and PBEsol repeated the main sites as single points on r²SCAN's structures, at 330 and 330 eV. The structures were scaled by 0.997 for PBEsol, which brings the pure host to that functional's own volume. There is no spin–orbit coupling, and no vibration or temperature. Neighbours are listed out to 3.24 Å, or to 1.22 times the nearest one's distance if that is more.", "known_errors": "No segregation energy has been checked against a measurement. Wider or longer cells moved ten guests' energies by 0.003 eV (3%) on average, and at most by 0.019. A search with about three times the starts, and harder shakes, changed one of 32 cases drawn at random by over 0.01 eV: an interstitial H, by 0.08. None of those guests had a lone pair.", "segregation_energy_on_the_site_nearest_the_fault's_middle_eV": {"r2SCAN": -0.081, "HSE06": -0.066, "PBEsol": -0.094}, "agreement": "The methods agree on the sign. They span 0.028, or 35% of their mean size.", "sites": [{"height_ang": -1.34, "segregation_energy_eV": {"r2SCAN": -0.081, "HSE06": -0.066, "PBEsol": -0.094}, "r2SCAN": {"without_the_guest": {"stacking": "hexagonal", "neighbours_ang": "3 Sb at 2.657, 1 Sb at 2.672", "bader_charge_e": 0.38}, "neighbours_ang": "1 Sb at 2.683, 3 Sb at 2.695", "move_off_the_site_ang": 0.02, "bader_charge_e": 1.35, "gap_on_a_mesh_that_misses_the_band_edges_eV": 0.41}}, {"height_ang": 2.22, "segregation_energy_eV": {"r2SCAN": -0.043, "HSE06": -0.034, "PBEsol": -0.051}, "r2SCAN": {"without_the_guest": {"stacking": "cubic", "neighbours_ang": "4 Sb at 2.655", "bader_charge_e": 0.38}, "neighbours_ang": "3 Sb at 2.694, 1 Sb at 2.699", "move_off_the_site_ang": 0.04, "bader_charge_e": 1.35, "gap_on_a_mesh_that_misses_the_band_edges_eV": 0.35}}, {"height_ang": -4.88, "segregation_energy_eV": {"r2SCAN": -0.014}, "r2SCAN": {"without_the_guest": {"stacking": "cubic", "neighbours_ang": "4 Sb at 2.655", "bader_charge_e": 0.38}, "neighbours_ang": "1 Sb at 2.685, 3 Sb at 2.694", "move_off_the_site_ang": 0.0, "bader_charge_e": 1.35, "gap_on_a_mesh_that_misses_the_band_edges_eV": 0.36}}, {"height_ang": 5.76, "segregation_energy_eV": {"r2SCAN": 0.014}, "r2SCAN": {"without_the_guest": {"stacking": "cubic", "neighbours_ang": "4 Sb at 2.655", "bader_charge_e": 0.38}, "neighbours_ang": "4 Sb at 2.693", "move_off_the_site_ang": 0.0, "bader_charge_e": 1.35, "gap_on_a_mesh_that_misses_the_band_edges_eV": 0.35}}, {"height_ang": -8.42, "role": "the reference", "stands_at_eV": 0.0, "r2SCAN": {"without_the_guest": {"stacking": "cubic", "neighbours_ang": "4 Sb at 2.655", "bader_charge_e": 0.38}, "neighbours_ang": "4 Sb at 2.692", "move_off_the_site_ang": 0.0, "bader_charge_e": 1.35, "gap_on_a_mesh_that_misses_the_band_edges_eV": 0.36}}], "clean_fault_r2SCAN": {"energy_mJ_per_m2": 21.5, "expansion_along_the_normal_ang": 0.014, "volume_for_each_site_ang3": 28.85}, "perfect_crystal_r2SCAN": {"space_group": "F-43m (216)", "unstrained_cell_to_which_the_indices_refer": {"a_ang": 6.132, "b_ang": 6.132, "c_ang": 6.132, "alpha": 90.0, "beta": 90.0, "gamma": 90.0}, "bulk_modulus_at_fixed_shape_and_sites_GPa": 54, "unstrained_gap_eV": 0.42}, "structures_r2SCAN": {"about": "The atoms are those nearest the guest, in Å from it, with z along the fault's normal.", "cell_ang": [[13.009, -7.511, 0.0], [0.0, 15.021, 0.0], [0.0, 0.0, 35.433]], "at_a_height_of_-1.34_ang": ["Ti 0.000 0.000 0.000", "Sb -0.002 -0.001 2.683", "Sb 2.194 1.266 -0.919", "Sb -0.001 -2.533 -0.919", "Sb -2.195 1.265 -0.919", "Ga 2.170 3.788 -0.002", "Ga 4.367 -0.015 -0.002", "Ga 2.195 -3.776 -0.003", "Ga -2.172 3.788 -0.003", "Ga -2.197 -3.775 -0.002", "Ga -4.368 -0.016 -0.002", "Ga 2.196 1.268 3.570", "Ga -2.200 1.268 3.570", "Ga -0.002 -2.540 3.570", "Ga 2.174 1.255 -3.600", "Ga -2.175 1.254 -3.599", "Ga -0.001 -2.511 -3.599"], "at_the_reference": ["Ti 0.000 0.000 0.000", "Sb 0.002 0.001 2.690", "Sb 0.000 -2.539 -0.897", "Sb -2.199 1.270 -0.897", "Sb 2.200 1.270 -0.896", "Ga -2.197 -3.776 0.016", "Ga -4.368 -0.015 0.016", "Ga 2.198 -3.776 0.015", "Ga 2.173 3.791 0.017", "Ga 4.370 -0.014 0.016", "Ga -2.171 3.792 0.016", "Ga 2.174 1.255 -3.579", "Ga 0.000 -2.509 -3.580", "Ga -2.173 1.255 -3.579", "Ga -2.194 -1.267 3.566", "Ga 2.199 -1.267 3.565", "Ga 0.002 2.537 3.565"]}, "run_times": ["r²SCAN relaxation of the perfect crystal, in the DFT code (2 atoms): 9 s on 8 vCPUs (AMD EPYC).", "r²SCAN relaxation of a fault, with single points of it and of the perfect crystal, in the DFT code, 2 runs (20 to 40 atoms): 244 to 371 s each on 16 vCPUs (AMD EPYC, Intel Xeon).", "a search of a guest's sites and forms on the learned potential PET-MAD (240 atoms): 179 s on 16 vCPUs (AMD EPYC).", "r²SCAN runs of the wide cell without a guest, in the DFT code, 2 runs (240 atoms): 101 to 748 s each on 16 vCPUs (Intel Xeon).", "r²SCAN relaxation and single point of a guest at one site, in the DFT code, 5 runs (240 atoms): 1,227 to 4,282 s each on 16 vCPUs (AMD EPYC, Intel Xeon).", "HSE06 single points on r²SCAN's structures, in the DFT code (240 atoms): 285 s on one H100.", "PBEsol search for the perfect crystal's volume, in the DFT code (2 atoms): 5 s on 8 vCPUs (AMD EPYC).", "PBEsol single points on r²SCAN's structures, in the DFT code, 3 runs (240 atoms): 727 to 1,115 s each on 16 vCPUs (AMD EPYC, Intel Xeon, Intel Xeon 6975P-C)."]}